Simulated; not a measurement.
{"property": "wetting of a surface by a metal: the energies of its first pseudomorphic layers", "metal": "Au", "substrate": "Re(0001)", "series": ["Whole layers on Re(0001), by the metal", "Whole layers of Au, by the substrate"], "slab": "The slab was cut from the bulk crystal, and its lowest 2 atoms are held. Its cell has 8 atoms.", "method": "Plane-wave PAW DFT, with a dipole correction, a 17×17 k-mesh and 0.15 eV of Gaussian smearing, from which the energies are extrapolated to none. r²SCAN+rVV10 (cutoff 450 eV) chose the structures. PBEsol (420 eV), rev-vdW-DF2 (420 eV) and RPBE (420 eV) relaxed those again wherever they give a value, with no wider search. Each of these has its own lattice constant, with r²SCAN+rVV10's c/a. In the DFT code each final energy had a search for lower electronic states with collinear spins, which doesn't try every magnetic order. There is no spin–orbit, zero-point or thermal term, and no vibrations were calculated. The free atom is in each method's lowest state, which needn't be the real atom's.", "search": "Each layer has one atom in the face's smallest cell. It was relaxed from each deep hollow of the best stack so far. Each method then relaxed the best again from a shifted start with no symmetry, while the other places may be saddles. The buried layer began as the first, with its atom and the substrate's top one swapped. The face's smallest cell allows nothing with a longer period, such as a slightly denser or looser layer, a dislocation, a ripple, or an alloy or antiferromagnetic order within a layer, any of which could lie lower. The clean face is unreconstructed too, which favours wetting where the real one reconstructs.", "definitions": "A layer's energy is the best stack's with it less the best without it, for each atom, over the unstrained bulk metal. If the first is negative, a whole layer is lower than large islands on this bare surface, so the metal wets it in equilibrium. If it's positive, this pseudomorphic layer alone doesn't wet.", "known_errors": "This method missed our own mark against measurements. In r²SCAN+rVV10 the first layer's sign gave the observed growth in 29 of 35 pairs, and wrongly said 'wets' in 1 and 'does not wet' in 5, while guessing that metals alone are wetted gets 29. Most of the latter misses are cobalt's. Real growth needn't be in equilibrium, and no nitride or carbide was among those pairs. On twelve of their own faces, metals' layers, which should be zero, were within 0.04 eV of it (about 1% of their cohesive energies). The smallest cell can hold a layer that isn't stable. Growing a stack layer by layer can miss a lower one. ", "layers'_energies_over_the_bulk_metal_eV": {"layer 1": {"r²SCAN+rVV10": -0.42, "PBEsol": -0.48, "rev-vdW-DF2": -0.45, "RPBE": -0.42}, "layer 2": {"r²SCAN+rVV10": -0.04, "PBEsol": -0.03, "rev-vdW-DF2": -0.02, "RPBE": -0.01}, "layer 3": {"r²SCAN+rVV10": 0.02, "PBEsol": 0.02, "rev-vdW-DF2": 0.03, "RPBE": 0.05}}, "agreement_on_the_sign": {"layer 1": "all 4 methods agree", "layer 2": "too close to tell, as a value is within 0.04 eV of zero", "layer 3": "too close to tell, as a value is within 0.04 eV of zero"}, "first_layer's_change_of_the_surface_energy_J_per_m2": {"r²SCAN+rVV10": -1.02, "PBEsol": -1.18, "rev-vdW-DF2": -1.09, "RPBE": -1.01}, "first_layer's_binding_against_free_atoms_eV": {"r²SCAN+rVV10": 4.24, "PBEsol": 4.22, "rev-vdW-DF2": 3.82, "RPBE": 2.88}, "first_layer_buried_under_the_substrate's_top_layer_over_lying_on_it_eV": {"r²SCAN+rVV10": 1.64, "PBEsol": 1.61, "rev-vdW-DF2": 1.61, "RPBE": 1.64}, "free_atom's_unpaired_electrons": {"r²SCAN+rVV10": 1.0, "PBEsol": 1.0, "rev-vdW-DF2": 1.0, "RPBE": 1.0}, "bulk_metal_cohesive_energy_eV": {"r²SCAN+rVV10": 3.82, "PBEsol": 3.73, "rev-vdW-DF2": 3.37, "RPBE": 2.46}, "in_r²SCAN+rVV10": {"surface_cell_ang": [[2.752, 0.0], [1.376, 2.383]], "bulk_metal": "fcc, with a = 4.101 Å", "principal_strains_of_the_layers_percent": {"against its own fcc (111)": [-5.1, -5.1]}, "clean_slab": {"work_function_eV": 5.07}, "with 1 layer": {"neighbours_beneath_from_the_first_layer_up": ["3 Re at 2.93 Å, and straight above Re at a depth of 4.56 Å"], "top_layer's_other_places_over_this_one_eV": {"1 Re at 2.95 Å and 2 Re at 2.96 Å": 0.02}, "bader_charges_from_the_first_layer_up_e": [-0.17], "Hirshfeld_moments_from_the_first_layer_up_muB": [0.0], "top_layer's_d_band_centre_within_-10_to_8_eV_of_the_Fermi_level_eV": -4.15, "work_function_eV": 5.26, "atoms_ang": ["Re 0.000 0.000 2.000", "Re 2.752 1.589 4.226", "Re -0.001 0.001 6.490", "Re 2.750 1.590 8.671", "Re -0.002 0.001 10.951", "Re 2.750 1.590 13.120", "Re -0.002 0.001 15.422", "Re 2.750 1.590 17.521", "Au 4.127 2.383 19.985"]}, "with 2 layers": {"neighbours_beneath_from_the_first_layer_up": ["3 Re at 2.89 Å, and straight above Re at a depth of 4.52 Å", "3 Au at 3.03 Å"], "top_layer's_other_places_over_this_one_eV": {"1 Au at 3.04 Å and 2 Au at 3.05 Å, and straight above Re at a depth of 5.02 Å": 0.01}, "bader_charges_from_the_first_layer_up_e": [-0.14, -0.04], "Hirshfeld_moments_from_the_first_layer_up_muB": [0.0, 0.0], "top_layer's_d_band_centre_within_-10_to_8_eV_of_the_Fermi_level_eV": -3.94, "work_function_eV": 5.27, "atoms_ang": ["Re 0.000 0.000 2.000", "Re 2.752 1.589 4.226", "Re 0.000 0.000 6.490", "Re 2.751 1.589 8.669", "Re -0.001 0.001 10.951", "Re 2.750 1.589 13.117", "Re -0.002 0.001 15.429", "Re 2.750 1.590 17.533", "Au 4.126 2.383 19.947", "Au 5.502 3.176 22.524"]}, "with 3 layers": {"neighbours_beneath_from_the_first_layer_up": ["2 Re at 2.87 Å and 1 Re at 2.88 Å, and straight above Re at a depth of 4.50 Å", "3 Au at 2.97 Å", "1 Au at 3.05 Å, 1 Au at 3.06 Å and 1 Au at 3.07 Å, and straight above Re at a depth of 7.52 Å"], "top_layer's_other_places_over_this_one_eV": {"1 Au at 3.05 Å and 2 Au at 3.07 Å, and straight above Au at a depth of 5.13 Å": 0.0}, "bader_charges_from_the_first_layer_up_e": [-0.15, 0.0, -0.03], "Hirshfeld_moments_from_the_first_layer_up_muB": [0.0, 0.0, 0.0], "top_layer's_d_band_centre_within_-10_to_8_eV_of_the_Fermi_level_eV": -3.8, "work_function_eV": 5.38, "atoms_ang": ["Re 0.000 0.000 2.000", "Re 2.752 1.589 4.226", "Re 0.001 0.001 6.492", "Re 2.752 1.590 8.669", "Re 0.002 0.002 10.954", "Re 2.754 1.591 13.118", "Re 0.003 0.003 15.436", "Re 2.755 1.592 17.540", "Au 4.133 2.388 19.936", "Au 5.515 3.186 22.443", "Au 6.911 3.985 25.058"]}, "with the buried layer": {"top_atoms_ang": ["Re 2.752 1.592 13.202", "Re 0.000 0.004 15.320", "Au 2.752 1.594 17.716", "Re 5.503 3.182 20.068"]}}, "run_times": ["r²SCAN+rVV10 relaxation of a bulk metal in the DFT code, 2 runs (1 to 2 atoms): 8 to 15 s each on 8 vCPUs (AMD EPYC).", "r²SCAN+rVV10 relaxation of a clean slab (8 atoms): 96 s on 16 vCPUs (AMD EPYC).", "r²SCAN+rVV10 relaxation of whole layers, with the search for lower states, in the DFT code, 8 runs (9 to 11 atoms): 152 to 623 s each on 8 vCPUs (AMD EPYC).", "r²SCAN+rVV10 relaxation of whole layers from a shifted start, with no symmetry, in the DFT code, 4 runs (9 to 11 atoms): 61 to 371 s each on 8 vCPUs (AMD EPYC, Intel Xeon).", "PBEsol relaxation of a bulk metal in the DFT code, 2 runs (1 to 2 atoms): 7 to 9 s each on 8 vCPUs (AMD EPYC).", "PBEsol relaxation of a clean slab (8 atoms): 9 s on 16 vCPUs (AMD EPYC).", "PBEsol relaxation of whole layers, with the search for lower states, in the DFT code, 4 runs (9 to 11 atoms): 118 to 379 s each on 8 vCPUs (AMD EPYC).", "PBEsol relaxation of whole layers from a shifted start, with no symmetry, in the DFT code, 4 runs (9 to 11 atoms): 45 to 268 s each on 8 vCPUs (AMD EPYC).", "rev-vdW-DF2 relaxation of a bulk metal in the DFT code, 2 runs (1 to 2 atoms): 7 to 11 s each on 8 vCPUs (AMD EPYC).", "rev-vdW-DF2 relaxation of a clean slab (8 atoms): 9 s on 16 vCPUs (AMD EPYC).", "rev-vdW-DF2 relaxation of whole layers, with the search for lower states, in the DFT code, 4 runs (9 to 11 atoms): 93 to 313 s each on 8 vCPUs (AMD EPYC).", "rev-vdW-DF2 relaxation of whole layers from a shifted start, with no symmetry, in the DFT code, 4 runs (9 to 11 atoms): 44 to 244 s each on 8 vCPUs (AMD EPYC).", "RPBE relaxation of a bulk metal in the DFT code, 2 runs (1 to 2 atoms): 7 to 8 s each on 8 vCPUs (AMD EPYC).", "RPBE relaxation of a clean slab (8 atoms): 6 s on 16 vCPUs (AMD EPYC).", "RPBE relaxation of whole layers, with the search for lower states, in the DFT code, 4 runs (9 to 11 atoms): 102 to 216 s each on 8 vCPUs (AMD EPYC).", "RPBE relaxation of whole layers from a shifted start, with no symmetry, in the DFT code, 4 runs (9 to 11 atoms): 49 to 287 s each on 8 vCPUs (AMD EPYC).", "r²SCAN+rVV10 single point of a clean slab, with the search for lower states, in the DFT code (8 atoms): 92 s on 16 vCPUs (AMD EPYC).", "r²SCAN+rVV10 states of a free atom in the DFT code (1 atoms): 21 s on 8 vCPUs (AMD EPYC).", "PBEsol single point of a clean slab, with the search for lower states, in the DFT code (8 atoms): 35 s on 16 vCPUs (AMD EPYC).", "PBEsol states of a free atom in the DFT code (1 atoms): 10 s on 8 vCPUs (AMD EPYC).", "rev-vdW-DF2 single point of a clean slab, with the search for lower states, in the DFT code (8 atoms): 41 s on 16 vCPUs (AMD EPYC).", "rev-vdW-DF2 states of a free atom in the DFT code (1 atoms): 17 s on 8 vCPUs (AMD EPYC).", "RPBE single point of a clean slab, with the search for lower states, in the DFT code (8 atoms): 48 s on 16 vCPUs (AMD EPYC).", "RPBE states of a free atom in the DFT code (1 atoms): 9 s on 8 vCPUs (AMD EPYC)."]}